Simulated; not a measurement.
{"series": "Adsorption of the compounds MF3 on bare β-Ga₂O₃(010)", "what_changes": "the central atom M", "about": "These values are gathered from the members' own records, and the series may have further members that aren't given here. A pair of members is compared in the methods that have both. The methods disagree on it if two put it in opposite orders, each by more than any stated margin, and it's otherwise too close to tell if one is within that margin. Signs are counted likewise. A percentage is null where the mean size is within the margin. Agreement between methods doesn't show that they're right.", "quantities": [{"quantity": "adsorption energy, in eV", "methods_and_checks": ["Plane-wave PAW DFT, with one adsorbate in a periodic slab's cell. A learned potential proposed the poses, r²SCAN+rVV10 relaxed the best, and the other functionals took its lowest structure, which they relaxed again on metals and left as it was elsewhere, so another form may be lower in them. Each value is for the lowest structure found in which the adsorbate stays whole, counted from the clean slab and the free adsorbate, and is negative for binding. A member that reacted in every start, or in effect in its lowest structure, is missing. Reactions weren't searched for and no barrier was calculated, so a member with no remark on a lower product may be only metastable too. Members can also differ in their cell, as each one's coverage shows, and unlike surfaces in their slab's thickness and in how fully they're ended."], "members": [{"member": "BF3", "note": "0.7 per nm²; B bonded to the surface's O at 1.44 Å; counted from a metastable form of the clean slab; its class is unchecked against measurements", "r²SCAN+rVV10": -2.54, "rev-vdW-DF2": -2.06, "RPBE-D3": -1.72, "HSE06-D3": -2.38, "ωB97M-V": -2.53}, {"member": "NF3", "note": "0.7 per nm²; N partly bonded to the surface's Ga at 2.44 Å; counted from a metastable form of the clean slab; the search also met a lower product of a reaction, at -7.70 eV in r²SCAN+rVV10; its class is unchecked against measurements", "r²SCAN+rVV10": -0.53, "rev-vdW-DF2": -0.31, "RPBE-D3": -0.13, "HSE06-D3": -0.36, "ωB97M-V": -0.48}, {"member": "ClF3", "note": "0.7 per nm²; F bonded to the surface's Ga at 2.07 Å; counted from a metastable form of the clean slab; the search also met a lower product of a reaction, at -6.55 eV in r²SCAN+rVV10; that product may have a partly filled band, so its energy may depend more than usual on the coverage; its class is unchecked against measurements", "r²SCAN+rVV10": -1.34, "rev-vdW-DF2": -1.1, "RPBE-D3": -0.75, "HSE06-D3": -0.88, "ωB97M-V": -0.96}], "agreement": {"margin": 0.05, "all methods": {"on_each_member's_sign": {"agree": 3, "disagree": 0}, "on_each_pair's_order": {"agree": 3, "disagree": 0}}, "rev-vdW-DF2 against r²SCAN+rVV10": {"on_each_member's_sign": {"agree": 3, "disagree": 0}, "on_each_pair's_order": {"agree": 3, "disagree": 0}, "mean_difference": 0.313, "mean_absolute_difference_as_percent_of_the_mean_size": 21.3, "mean_absolute_difference_in_changes_between_members_as_percent_of_their_mean_size": 12.9}, "RPBE-D3 against r²SCAN+rVV10": {"on_each_member's_sign": {"agree": 3, "disagree": 0}, "on_each_pair's_order": {"agree": 3, "disagree": 0}, "mean_difference": 0.603, "mean_absolute_difference_as_percent_of_the_mean_size": 41.0, "mean_absolute_difference_in_changes_between_members_as_percent_of_their_mean_size": 20.9}, "HSE06-D3 against r²SCAN+rVV10": {"on_each_member's_sign": {"agree": 3, "disagree": 0}, "on_each_pair's_order": {"agree": 3, "disagree": 0}, "mean_difference": 0.263, "mean_absolute_difference_as_percent_of_the_mean_size": 17.9, "mean_absolute_difference_in_changes_between_members_as_percent_of_their_mean_size": 14.9}, "ωB97M-V against r²SCAN+rVV10": {"on_each_member's_sign": {"agree": 3, "disagree": 0}, "on_each_pair's_order": {"agree": 3, "disagree": 0}, "mean_difference": 0.147, "mean_absolute_difference_as_percent_of_the_mean_size": 10.0, "mean_absolute_difference_in_changes_between_members_as_percent_of_their_mean_size": 18.4}}}]}